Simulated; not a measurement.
{"material": "Pnma Ni₂Ge(101) on I4/mmm Bi₂O₂Se(103)", "family": "metals on semiconductors and insulators", "design": {"substrate": "Bi2O2Se", "film": "Ni2Ge", "fit": 1}, "method": "One abrupt interface between two stoichiometric slabs in vacuum, at 0 K, with the film strained to the substrate. Indices are on the axes of each space group's standard setting. Each crystal was relaxed beforehand in r²SCAN+rVV10 in VASP. The learned potential PET-MAD ranked its faces and endings, and with D3 chose the arrangement, and but for magnetic metals and some other magnets set the film's thinning and inner displacements and each slab's far face, which DFT holds as they are. r²SCAN+rVV10 in our DFT code (PAW, 480 eV, dipole correction) relaxed up to 6 Å on each side of the interface, and the same atoms of each slab alone, for up to three pairs of endings. The values are those of the pair with the highest work of separation less the cost of its two cuts, which is the potential's less what the bare slabs gain in DFT. Band edges are those of the unstrained bulk crystals in HSE06, plus any spin–orbit shift, lined up by the atoms' potentials in each slab's middle, and followed to the interface along any field there. The spin–orbit shifts of Bi₂O₂Se are HSE06's own, on that build. They're how far the whole zone's edges move, against the mean potential, when the coupling is turned on.", "check_against_measurements": {"summary": "The barriers were compared with published measurements on 249 pairs, whatever face was measured and with a pair's two barriers related by its measured gap, and were 0.45 eV off for electrons and 0.53 for holes (root mean square), with the largest misses on wide gaps. Their differences between two substrates under one metal beat predicting none, though for electrons only narrowly without the gaps of over 5 eV, but those between two metals on one substrate didn't: they were 0.44 eV off against 0.38, though 70% of those measured at 0.2 eV or more had the right sign. The works were compared with those of 62 pairs, mostly from liquid drops on ceramics or glass and then raised by 28% (the median by which the solid metals' calculated surface energies exceed their liquids' measured surface tensions), and were 0.76 J/m² too high on average, most of all on nitrides, SiC and diamond, and their differences were worse than predicting none (1.04 against 0.54 J/m²). The dipole is unchecked. Where two metals' barriers were calculated to differ by 0.65 eV or more, the measured difference was typically a third of that, so a ranking of metals is the calculation's, and may not hold in real contacts. The 25 electron barriers that were calculated at 0.6 eV or less, with 1.5 eV or more for holes, were 0.5 eV too low on average. About a fifth of the library was added after this comparison: most of its magnets, ordered alloys and semimetals, every crystal of over 24 atoms, and those with Pr, Nd or a noble gas. Eleven electron barriers with those metals, seven of them Cr's, were then 0.77 eV off, or 0.43 without Cr on BN, which was 2.2 eV too low. Three more were stopped unfinished.", "properties": {"electron barrier": {"bar": "missed, with an error in a change of substrate of 0.63 eV, against a bar of 0.40 and 1.31 for predicting no change", "least_change_taken_as_resolved": "0.65 eV"}, "hole barrier": {"bar": "missed, with an error in a change of substrate of 0.80 eV, against a bar of 0.40 and 1.71 for predicting no change", "least_change_taken_as_resolved": "0.8 eV"}}, "failed": {"a barrier's change between two metals on one substrate": "an error of 0.44 eV, against a bar of 0.40 and 0.38 for predicting no change", "work of separation": "an error in a change of 1.04 J/m², against a bar of 0.45 and 0.54 for predicting no change"}}, "known_limit": "Against measurements of liquid metals on crystals with a gap, this method's works of separation did worse than predicting no change. They are those of ideal, clean faces, and can be many times the measured ones, above all on diamond, SiC and nitrides. Our DFT code often warns that a k-mesh, which is shifted off Γ, lacks the crystal's symmetry. For 107 bulk crystals with that warning, the HSE06 gaps were within 0.1 eV of VASP's. Its effect on the slabs is untested.", "warnings": ["Nothing tests how far the two crystals would react in time, or whether this interface could be grown. Other faces, endings or oxygen contents can give very different values."], "caution": "Some of these results are doubtful; see the notes after them.", "substrate": {"formula": "Bi2O2Se", "space_group": "I4/mmm", "lattice_lengths_A": [3.884, 3.884, 12.224], "face": "(103)", "cells_in_the_ending": 1, "outer_planes_before_relaxing": "O, BiSe at 0.6 Å, Bi at 0.9 Å, O at 1.4 Å", "on_the_relaxed_bare_face": "each element's outermost atom lies at a depth of 0.0 Å for O, 0.6 Å for Bi and 0.8 Å for Se", "hse06_gap_eV": 0.86, "r2scan_rvv10_gap_without_spin_orbit_coupling_eV": 0.85, "spin_orbit_coupling_included": true, "bare_ionisation_energy_eV": 5.48, "bare_electron_affinity_eV": 4.62}, "film": {"formula": "Ni2Ge", "space_group": "Pnma", "lattice_lengths_A": [5.055, 3.787, 7.165], "face": "(101)", "cells_in_the_ending": 1, "outer_planes_before_relaxing": "NiGe, Ni₂ at 0.5 Å, NiGe at 1.1 Å, NiGe at 2.1 Å", "on_the_relaxed_bare_face": "each element's outermost atom lies at a depth of 0.0 Å for Ge and 0.0 Å for Ni", "note": "The lattice lengths are the unstrained crystal's, and the bare levels the strained film's.", "bare_work_function_eV": 4.88}, "fit": "2 cells of Ni₂Ge(101) on 2 of Bi₂O₂Se(103), with [010] along [010], in 65.6 Å² and 152 atoms; the film is strained by +2.6% and −3.7% in the plane and +0.8% along its normal", "values": {"electron_barrier_eV": null, "hole_barrier_eV": null, "work_of_separation_J_per_m2": 1.43, "shortest_distance_across_A": 1.97, "interface_dipole_eV": null}, "standard_errors": {"electron_barrier_eV": null, "hole_barrier_eV": null, "interface_dipole_eV": null}, "definitions": {"electron_barrier_eV": "The substrate's conduction edge less the Fermi level.", "hole_barrier_eV": "The Fermi level less the substrate's valence edge.", "work_of_separation_J_per_m2": "The energy to part the interface into two relaxed slabs, with the film still strained.", "shortest_distance_across_A": "The shortest distance between an atom of the substrate and one of the film.", "interface_dipole_eV": "How far joining raises the film's levels against the substrate's, from where a common vacuum level puts them.", "standard_errors": "Rough allowances for tied endings, a field in a slab, charge in r²SCAN's bands or a semimetal's gap on the k-mesh. They aren't statistical, and leave out the method's own error."}, "search": ["the learned potential PET-MAD, with D3's dispersion, relaxed 32 placings of 2 pairs of endings, and has a work of separation of 1.47 J/m² for this one", "Bi₂O₂Se ends, before relaxing and in one cell of its face, in O, BiSe at 0.6 Å, Bi at 0.9 Å, O at 1.4 Å", "Ni₂Ge ends, before relaxing and in one cell of its face, in NiGe, Ni₂ at 0.5 Å, NiGe at 1.1 Å, NiGe at 2.1 Å"], "other_endings": null, "bonding": "shortest distance across 1.97 Å (Ge–O, the film's atom first); contacts within 1.17 times their covalent radii and 0.7 Å of both atoms' shortest: Ge–O 1.5 per nm² at 1.97 Å, Ni–O 1.5 per nm² at 2.02 Å, Ni–Se 6.1 per nm² at 2.34–2.54 Å, Ni–Bi 4.6 per nm² at 2.62–3.10 Å", "structure": {"cell_A": [[3.884, 0.0, 0.0], [0.0, 16.889, 0.0], [0.0, 0.0, 48.0]], "symbols": "O Bi Se Bi O O Bi Se Bi O O Bi Se Bi O O Bi Se Bi O O Bi Se Bi O O Bi Se Bi O O Bi Se Bi O O Bi Se Bi O O Bi Se Bi O O Bi Se Bi O O Bi Se Bi O O Bi Se Bi O O Bi Se Bi O O Bi Se Bi O O Bi Se Bi O O Bi Se Bi O Ni Ge Ni Ni Ni Ge Ge Ni Ni Ni Ge Ni Ni Ge Ni Ni Ni Ge Ge Ni Ni Ni Ge Ni Ni Ge Ni Ni Ni Ge Ge Ni Ni Ni Ge Ni Ni Ge Ni Ni Ni Ge Ge Ni Ni Ni Ge Ni Ni Ge Ni Ni Ni Ge Ge Ni Ni Ni Ge Ni Ni Ge Ni Ni Ni Ge Ge Ni Ni Ni Ge Ni", "substrate_atoms": 80, "positions_from_the_learned_potential_A": [[1.91, 6.69, 7.09], [1.92, 4.45, 7.62], [3.87, 1.99, 7.88], [3.8, 7.52, 7.92], [3.86, 5.38, 8.43], [1.93, 4.14, 9.81], [1.94, 1.85, 10.22], [1.97, 7.63, 10.45], [3.87, 4.98, 10.77], [3.88, 2.8, 11.23], [1.94, 1.41, 12.6], [3.88, 7.6, 13.13], [1.94, 4.96, 13.3], [3.88, 2.32, 13.47], [3.88, 0.07, 14.0], [3.88, 7.17, 15.41], [3.88, 4.92, 15.94], [1.94, 2.28, 16.11], [1.94, 8.08, 16.28], [1.94, 5.83, 16.82], [3.88, 4.49, 18.22], [3.88, 2.24, 18.76], [3.88, 8.04, 18.92], [1.94, 5.4, 19.09], [1.94, 3.15, 19.63], [3.88, 1.81, 21.03], [1.94, 8.0, 21.57], [3.88, 5.36, 21.74], [1.94, 2.72, 21.9], [1.94, 0.47, 22.44], [1.95, 7.6, 23.82], [1.95, 5.38, 24.3], [0.0, 2.55, 24.64], [1.94, 0.09, 24.66], [0.0, 6.23, 25.13], [1.95, 4.97, 26.59], [1.94, 2.8, 27.4], [0.0, 0.17, 28.12], [0.0, 6.02, 27.3], [0.0, 3.81, 27.94], [3.86, 15.13, 7.09], [3.86, 12.89, 7.62], [1.93, 10.44, 7.88], [1.86, 15.97, 7.92], [1.92, 13.82, 8.43], [3.88, 12.58, 9.81], [3.88, 10.29, 10.22], [0.03, 16.08, 10.45], [1.93, 13.43, 10.77], [1.93, 11.24, 11.23], [3.88, 9.85, 12.6], [1.94, 16.04, 13.13], [3.88, 13.4, 13.3], [1.94, 10.76, 13.47], [1.94, 8.51, 14.0], [1.94, 15.61, 15.41], [1.94, 13.36, 15.94], [3.88, 10.72, 16.11], [3.88, 16.53, 16.28], [3.88, 14.27, 16.82], [1.94, 12.93, 18.22], [1.94, 10.68, 18.76], [1.94, 16.49, 18.92], [3.88, 13.85, 19.09], [3.88, 11.59, 19.63], [1.94, 10.25, 21.03], [3.88, 16.44, 21.57], [1.94, 13.81, 21.74], [3.88, 11.17, 21.9], [3.88, 8.91, 22.44], [3.88, 16.04, 23.87], [0.0, 13.77, 24.47], [1.95, 11.0, 24.47], [0.0, 8.7, 24.63], [1.94, 14.68, 25.27], [0.0, 13.32, 26.68], [3.88, 10.58, 27.73], [1.94, 8.31, 27.37], [1.94, 13.96, 27.56], [1.94, 11.79, 28.06], [0.01, 6.0, 40.83], [1.95, 10.02, 40.91], [0.01, 11.15, 40.48], [1.95, 4.48, 40.48], [0.01, 8.61, 40.36], [1.95, 7.09, 40.42], [0.01, 4.52, 39.06], [1.95, 11.22, 38.69], [0.01, 6.87, 38.46], [1.95, 8.6, 38.58], [0.01, 9.88, 38.3], [1.95, 5.13, 37.88], [0.01, 11.83, 36.96], [1.95, 7.13, 36.75], [0.01, 8.38, 36.45], [1.95, 10.16, 36.44], [0.01, 5.78, 36.12], [1.95, 12.52, 35.81], [0.01, 10.14, 34.95], [1.95, 8.4, 34.64], [0.01, 12.45, 34.37], [1.95, 5.85, 34.3], [0.01, 7.12, 34.07], [1.95, 10.76, 33.78], [0.01, 9.07, 32.83], [1.95, 12.74, 32.54], [0.01, 5.62, 32.31], [1.95, 7.42, 32.23], [0.0, 11.43, 32.08], [1.95, 9.75, 31.6], [0.01, 7.23, 30.59], [1.95, 5.58, 30.47], [0.01, 9.79, 30.22], [1.95, 11.57, 30.1], [0.0, 4.18, 29.86], [1.95, 8.17, 29.74], [0.01, 14.44, 40.83], [1.95, 1.57, 40.91], [0.01, 2.71, 40.48], [1.95, 12.93, 40.48], [0.01, 0.16, 40.36], [1.95, 15.53, 40.42], [0.01, 12.97, 39.06], [1.95, 2.77, 38.69], [0.01, 15.32, 38.46], [1.95, 0.16, 38.58], [0.01, 1.43, 38.3], [1.95, 13.58, 37.88], [0.01, 3.38, 36.96], [1.95, 15.58, 36.75], [0.01, 16.82, 36.45], [1.95, 1.72, 36.44], [0.01, 14.23, 36.12], [1.95, 4.08, 35.81], [0.01, 1.69, 34.95], [1.95, 16.87, 34.66], [0.01, 4.03, 34.33], [1.95, 14.3, 34.32], [0.01, 15.59, 34.13], [1.95, 2.33, 33.76], [0.0, 0.62, 32.84], [1.95, 4.32, 32.53], [0.01, 14.04, 32.39], [1.94, 15.87, 32.32], [0.01, 2.96, 32.06], [1.95, 1.23, 31.61], [0.0, 15.76, 30.77], [1.95, 14.16, 30.55], [0.0, 1.36, 30.17], [1.95, 3.09, 30.3], [0.01, 12.88, 30.21], [1.95, 16.6, 29.65]], "relaxed_positions_A": [[1.91, 6.69, 7.09], [1.92, 4.45, 7.62], [3.87, 1.99, 7.88], [3.8, 7.52, 7.92], [3.86, 5.38, 8.43], [1.93, 4.14, 9.81], [1.94, 1.85, 10.22], [1.97, 7.63, 10.45], [3.87, 4.98, 10.77], [3.88, 2.8, 11.23], [1.94, 1.41, 12.6], [3.88, 7.6, 13.13], [1.94, 4.96, 13.3], [3.88, 2.32, 13.47], [3.88, 0.07, 14.0], [3.88, 7.17, 15.41], [3.88, 4.92, 15.94], [1.94, 2.28, 16.11], [1.94, 8.08, 16.28], [1.94, 5.83, 16.82], [3.88, 4.49, 18.22], [3.88, 2.24, 18.76], [3.88, 8.04, 18.92], [1.94, 5.4, 19.09], [1.94, 3.15, 19.63], [3.88, 1.81, 21.03], [1.94, 8.0, 21.57], [3.88, 5.36, 21.74], [1.94, 2.72, 21.9], [1.94, 0.47, 22.44], [1.94, 7.58, 23.82], [1.94, 5.37, 24.34], [0.0, 2.49, 24.55], [1.94, 0.2, 24.65], [0.0, 6.21, 25.14], [1.94, 5.0, 26.62], [1.94, 2.65, 27.76], [0.0, 0.14, 28.16], [0.0, 5.97, 27.31], [0.0, 3.8, 28.04], [3.86, 15.13, 7.09], [3.86, 12.89, 7.62], [1.93, 10.44, 7.88], [1.86, 15.97, 7.92], [1.92, 13.82, 8.43], [3.88, 12.58, 9.81], [3.88, 10.29, 10.22], [0.03, 16.08, 10.45], [1.93, 13.43, 10.77], [1.93, 11.24, 11.23], [3.88, 9.85, 12.6], [1.94, 16.04, 13.13], [3.88, 13.4, 13.3], [1.94, 10.76, 13.47], [1.94, 8.51, 14.0], [1.94, 15.61, 15.41], [1.94, 13.36, 15.94], [3.88, 10.72, 16.11], [3.88, 16.53, 16.28], [3.88, 14.27, 16.82], [1.94, 12.93, 18.22], [1.94, 10.68, 18.76], [1.94, 16.49, 18.92], [3.88, 13.85, 19.09], [3.88, 11.59, 19.63], [1.94, 10.25, 21.03], [3.88, 16.44, 21.57], [1.94, 13.81, 21.74], [3.88, 11.17, 21.9], [3.88, 8.91, 22.44], [3.88, 16.03, 23.87], [0.0, 13.81, 24.47], [1.94, 10.97, 24.47], [0.0, 8.68, 24.63], [1.94, 14.65, 25.33], [0.0, 13.3, 26.69], [3.89, 10.58, 27.75], [1.94, 8.37, 27.43], [1.94, 13.96, 27.55], [1.94, 11.78, 28.13], [0.0, 6.02, 40.9], [1.94, 10.04, 40.98], [0.0, 11.17, 40.54], [1.95, 4.5, 40.54], [0.0, 8.63, 40.43], [1.95, 7.11, 40.48], [0.0, 4.55, 39.13], [1.95, 11.24, 38.75], [0.01, 6.9, 38.52], [1.95, 8.63, 38.64], [0.0, 9.9, 38.36], [1.95, 5.16, 37.94], [0.0, 11.85, 37.03], [1.95, 7.15, 36.82], [0.0, 8.4, 36.52], [1.95, 10.18, 36.51], [0.0, 5.8, 36.19], [1.95, 12.54, 35.88], [0.0, 10.16, 35.02], [1.95, 8.4, 34.7], [0.01, 12.44, 34.43], [1.95, 5.87, 34.37], [0.0, 7.14, 34.11], [1.95, 10.75, 33.81], [0.0, 9.11, 32.87], [1.95, 12.76, 32.63], [0.0, 5.65, 32.35], [1.95, 7.46, 32.27], [0.0, 11.49, 32.08], [1.95, 9.77, 31.62], [0.0, 7.25, 30.63], [1.95, 5.6, 30.56], [0.0, 9.79, 30.26], [1.95, 11.62, 30.15], [0.0, 4.26, 29.96], [1.95, 8.16, 29.76], [0.0, 14.46, 40.9], [1.94, 1.59, 40.98], [0.0, 2.73, 40.54], [1.95, 12.95, 40.54], [0.0, 0.18, 40.43], [1.95, 15.56, 40.48], [0.0, 12.99, 39.13], [1.95, 2.79, 38.75], [0.01, 15.34, 38.52], [1.95, 0.18, 38.64], [0.0, 1.45, 38.36], [1.95, 13.6, 37.94], [0.0, 3.4, 37.03], [1.95, 15.6, 36.82], [0.0, 16.84, 36.52], [1.95, 1.74, 36.51], [0.0, 14.25, 36.19], [1.95, 4.1, 35.88], [0.0, 1.71, 35.02], [1.95, 16.86, 34.73], [0.01, 4.01, 34.4], [1.95, 14.31, 34.39], [0.0, 15.61, 34.2], [1.95, 2.33, 33.8], [0.01, 0.65, 32.89], [1.95, 4.35, 32.61], [0.0, 14.06, 32.48], [1.95, 15.89, 32.37], [0.0, 3.01, 32.1], [1.95, 1.24, 31.65], [0.0, 15.76, 30.84], [1.95, 14.18, 30.64], [0.0, 1.33, 30.23], [1.95, 3.11, 30.38], [0.0, 12.94, 30.22], [1.95, 16.61, 29.73]], "largest_force_eV_per_A": 0.077}, "notes_on_the_results": {"warnings": ["The Fermi level has reached r²SCAN's own conduction band, whose carriers hold it back, so the barriers are less sure. The edges are read just behind the relaxed atoms.", "The comparison with measurements had no search of the whole zone, and took every spin–orbit shift from r²SCAN, so it doesn't test how the edges of Bi₂O₂Se are found here."], "why_null": "Values of electron_barrier_eV, hole_barrier_eV, interface_dipole_eV and other_endings that aren't known to be sound are left out."}, "run_times": ["structure search with the learned potential PET-MAD and D3 (152 atoms): 391 s on 16 vCPUs (AMD EPYC).", "r²SCAN+rVV10 potentials and edges of a bulk crystal in our DFT code (5 atoms): 5 s on 16 vCPUs (AMD EPYC).", "HSE06 band edges of a bulk crystal in our DFT code (5 atoms): 6 s on 16 vCPUs (AMD EPYC).", "r²SCAN+rVV10 relaxation of a slab in our DFT code, 5 runs (72 to 152 atoms): 105 to 2,463 s each on 16 vCPUs (AMD EPYC, Intel Xeon).", "r²SCAN+rVV10 single point of a slab in our DFT code, 5 runs (72 to 152 atoms): 106 to 765 s each on 16 vCPUs (AMD EPYC, Intel Xeon).", "HSE06 band edges of Bi₂O₂Se, at listed points and over the zone, in our DFT code (5 atoms): 14 s on 16 vCPUs (AMD EPYC).", "HSE06 band edges of Bi₂O₂Se over the zone, without and with spin–orbit coupling, each started from r²SCAN, in our DFT code (5 atoms): 34 s on 16 vCPUs (Intel Xeon)."]}